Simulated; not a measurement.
{"material": "Fm-3m TiN(100) on Fm-3m PbTe(100)", "family": "metals on semiconductors and insulators", "design": {"substrate": "PbTe", "film": "TiN", "fit": 1}, "method": "One abrupt interface between two stoichiometric slabs in vacuum, at 0 K, with the film strained to the substrate. Indices are on the axes of each space group's standard setting. Each crystal was relaxed beforehand in r²SCAN+rVV10 in VASP. The learned potential PET-MAD ranked its faces and endings, and with D3 chose the arrangement, and but for magnetic metals and some other magnets set the film's thinning and inner displacements and each slab's far face, which DFT holds as they are. r²SCAN+rVV10 in our DFT code (PAW, 480 eV, dipole correction) relaxed up to 6 Å on each side of the interface, and the same atoms of each slab alone, for up to three pairs of endings. The values are those of the pair with the highest work of separation less the cost of its two cuts, which is the potential's less what the bare slabs gain in DFT. Band edges are those of the unstrained bulk crystals in HSE06, plus any spin–orbit shift, lined up by the atoms' potentials in each slab's middle, and followed to the interface along any field there. The spin–orbit shifts of PbTe are HSE06's own, on that build. They're how far the whole zone's edges move, against the mean potential, when the coupling is turned on.", "check_against_measurements": {"summary": "The barriers were compared with published measurements on 249 pairs, whatever face was measured and with a pair's two barriers related by its measured gap, and were 0.45 eV off for electrons and 0.53 for holes (root mean square), with the largest misses on wide gaps. Their differences between two substrates under one metal beat predicting none, though for electrons only narrowly without the gaps of over 5 eV, but those between two metals on one substrate didn't: they were 0.44 eV off against 0.38, though 70% of those measured at 0.2 eV or more had the right sign. The works were compared with those of 62 pairs, mostly from liquid drops on ceramics or glass and then raised by 28% (the median by which the solid metals' calculated surface energies exceed their liquids' measured surface tensions), and were 0.76 J/m² too high on average, most of all on nitrides, SiC and diamond, and their differences were worse than predicting none (1.04 against 0.54 J/m²). The dipole is unchecked. Where two metals' barriers were calculated to differ by 0.65 eV or more, the measured difference was typically a third of that, so a ranking of metals is the calculation's, and may not hold in real contacts. The 25 electron barriers that were calculated at 0.6 eV or less, with 1.5 eV or more for holes, were 0.5 eV too low on average. About a fifth of the library was added after this comparison: most of its magnets, ordered alloys and semimetals, every crystal of over 24 atoms, and those with Pr, Nd or a noble gas. Eleven electron barriers with those metals, seven of them Cr's, were then 0.77 eV off, or 0.43 without Cr on BN, which was 2.2 eV too low. Three more were stopped unfinished.", "properties": {"electron barrier": {"bar": "missed, with an error in a change of substrate of 0.63 eV, against a bar of 0.40 and 1.31 for predicting no change", "least_change_taken_as_resolved": "0.65 eV"}, "hole barrier": {"bar": "missed, with an error in a change of substrate of 0.80 eV, against a bar of 0.40 and 1.71 for predicting no change", "least_change_taken_as_resolved": "0.8 eV"}}, "failed": {"a barrier's change between two metals on one substrate": "an error of 0.44 eV, against a bar of 0.40 and 0.38 for predicting no change", "work of separation": "an error in a change of 1.04 J/m², against a bar of 0.45 and 0.54 for predicting no change"}}, "known_limit": "Against measurements of liquid metals on crystals with a gap, this method's works of separation did worse than predicting no change. They are those of ideal, clean faces, and can be many times the measured ones, above all on diamond, SiC and nitrides. Our DFT code often warns that a k-mesh, which is shifted off Γ, lacks the crystal's symmetry. For 107 bulk crystals with that warning, the HSE06 gaps were within 0.1 eV of VASP's. Its effect on the slabs is untested.", "warnings": ["Nothing tests how far the two crystals would react in time, or whether this interface could be grown. Other faces, endings or oxygen contents can give very different values."], "caution": "Some of these results are doubtful; see the notes after them.", "substrate": {"formula": "PbTe", "space_group": "Fm-3m", "lattice_lengths_A": [6.508, 6.508, 6.508], "face": "(100)", "cells_in_the_ending": 1, "outer_planes_before_relaxing": "PbTe, PbTe at 3.3 Å", "on_the_relaxed_bare_face": "each element's outermost atom lies at a depth of 0.0 Å for Te and 0.2 Å for Pb", "hse06_gap_eV": 0.2, "r2scan_rvv10_gap_without_spin_orbit_coupling_eV": 1.03, "spin_orbit_coupling_included": true, "bare_ionisation_energy_eV": 4.7, "bare_electron_affinity_eV": 4.5}, "film": {"formula": "TiN", "space_group": "Fm-3m", "lattice_lengths_A": [4.233, 4.233, 4.233], "face": "(100)", "cells_in_the_ending": 1, "outer_planes_before_relaxing": "TiN, TiN at 2.1 Å", "on_the_relaxed_bare_face": "each element's outermost atom lies at a depth of 0.0 Å for N and 0.2 Å for Ti", "note": "The lattice lengths are the unstrained crystal's, and the bare levels the strained film's.", "bare_work_function_eV": 2.82}, "fit": "5 cells of TiN(100) on 2 of PbTe(100), with [031] along [001], in 42.4 Å² and 88 atoms; the film is strained by −2.8% and −2.8% in the plane and +1.1% along its normal", "values": {"electron_barrier_eV": null, "hole_barrier_eV": null, "work_of_separation_J_per_m2": 0.66, "shortest_distance_across_A": 3.21, "interface_dipole_eV": null}, "standard_errors": {"electron_barrier_eV": null, "hole_barrier_eV": null, "interface_dipole_eV": null}, "definitions": {"electron_barrier_eV": "The substrate's conduction edge less the Fermi level.", "hole_barrier_eV": "The Fermi level less the substrate's valence edge.", "work_of_separation_J_per_m2": "The energy to part the interface into two relaxed slabs, with the film still strained.", "shortest_distance_across_A": "The shortest distance between an atom of the substrate and one of the film.", "interface_dipole_eV": "How far joining raises the film's levels against the substrate's, from where a common vacuum level puts them.", "standard_errors": "Rough allowances for tied endings, a field in a slab, charge in r²SCAN's bands or a semimetal's gap on the k-mesh. They aren't statistical, and leave out the method's own error."}, "search": ["the learned potential PET-MAD, with D3's dispersion, relaxed 32 placings, and has a work of separation of 0.75 J/m² for this one", "PbTe ends, before relaxing and in one cell of its face, in PbTe, PbTe at 3.3 Å", "TiN ends, before relaxing and in one cell of its face, in TiN, TiN at 2.1 Å"], "other_endings": [], "bonding": "shortest distance across 3.21 Å (Ti–Te, the film's atom first); contacts within 1.17 times their covalent radii and 0.7 Å of both atoms' shortest: Ti–Te 4.7 per nm² at 3.21–3.22 Å, Ti–Pb 4.7 per nm² at 3.38–3.40 Å", "structure": {"cell_A": [[4.602, 4.602, 0.0], [-4.602, 4.602, 0.0], [0.0, 0.0, 48.0]], "symbols": "Pb Te Pb Te Pb Te Pb Te Pb Te Pb Te Pb Te Pb Te Pb Te Pb Te Pb Te Pb Te Pb Te Pb Te Ti N Ti N Ti N Ti N Ti N Ti N Ti N Ti N Ti N Ti N Ti N Ti N Ti N Ti N Ti N Ti N Ti N Ti N Ti N Ti N Ti N Ti N Ti N Ti N Ti N Ti N Ti N Ti N Ti N Ti N", "substrate_atoms": 28, "positions_from_the_learned_potential_A": [[-0.01, 0.01, 7.5], [2.3, 2.3, 7.35], [-2.3, 6.9, 10.48], [-0.0, 9.2, 10.58], [0.0, 0.0, 13.87], [2.3, 2.3, 13.87], [2.3, 2.3, 17.12], [0.0, 0.0, 17.12], [0.0, 0.0, 20.38], [2.3, 2.3, 20.38], [2.2, 2.26, 23.64], [-0.02, 9.1, 23.69], [-0.04, 9.14, 26.77], [2.12, 2.22, 26.82], [-0.01, 4.61, 7.5], [2.3, 6.9, 7.35], [-2.3, 2.3, 10.48], [-0.0, 4.6, 10.58], [0.0, 4.6, 13.87], [2.3, 6.9, 13.87], [2.3, 6.9, 17.12], [0.0, 4.6, 17.12], [0.0, 4.6, 20.38], [2.3, 6.9, 20.38], [-2.19, 2.33, 23.64], [0.04, 4.69, 23.7], [0.04, 4.65, 26.78], [-2.12, 2.36, 26.81], [-2.27, 4.59, 40.43], [1.41, 1.83, 40.65], [1.41, 1.83, 38.4], [-2.27, 4.59, 38.42], [-2.27, 4.59, 36.31], [1.41, 1.83, 36.27], [1.41, 1.83, 34.11], [-2.27, 4.59, 34.18], [-2.27, 4.59, 32.03], [1.42, 1.83, 31.99], [1.43, 1.84, 29.92], [-2.27, 4.59, 29.84], [0.49, 3.67, 40.43], [-0.43, 5.51, 40.65], [-0.43, 5.51, 38.4], [0.49, 3.67, 38.42], [0.49, 3.67, 36.31], [-0.43, 5.51, 36.27], [-0.43, 5.51, 34.12], [0.49, 3.67, 34.18], [0.49, 3.66, 32.03], [-0.42, 5.51, 32.02], [-0.43, 5.51, 30.02], [0.49, 3.68, 29.82], [1.41, 6.43, 40.43], [0.49, 8.27, 40.65], [0.49, 8.27, 38.4], [1.41, 6.43, 38.42], [1.41, 6.43, 36.31], [0.49, 8.27, 36.27], [0.49, 8.27, 34.12], [1.41, 6.43, 34.19], [1.42, 6.44, 32.05], [0.49, 8.28, 32.02], [0.49, 8.27, 30.02], [1.4, 6.43, 29.89], [-0.43, 0.91, 40.43], [-1.35, 2.75, 40.65], [-1.35, 2.75, 38.4], [-0.43, 0.91, 38.42], [-0.43, 0.91, 36.31], [-1.35, 2.75, 36.27], [-1.35, 2.75, 34.11], [-0.43, 0.91, 34.17], [-0.42, 0.93, 32.02], [-1.35, 2.75, 31.99], [-1.36, 2.75, 29.92], [-0.43, 0.91, 29.82], [-1.35, 7.35, 40.43], [2.33, 4.59, 40.65], [2.33, 4.59, 38.4], [-1.35, 7.35, 38.42], [-1.35, 7.36, 36.31], [2.33, 4.59, 36.27], [2.33, 4.59, 34.12], [-1.35, 7.35, 34.19], [-1.35, 7.35, 32.05], [2.33, 4.59, 32.01], [2.33, 4.59, 30.01], [-1.33, 7.36, 29.89]], "relaxed_positions_A": [[-0.01, 0.01, 7.5], [2.3, 2.3, 7.35], [-2.3, 6.9, 10.48], [-0.0, 9.2, 10.58], [0.0, 0.0, 13.87], [2.3, 2.3, 13.87], [2.3, 2.3, 17.12], [0.0, 0.0, 17.12], [0.0, 0.0, 20.38], [2.3, 2.3, 20.38], [2.23, 2.27, 23.64], [-0.02, 9.14, 23.65], [-0.03, 9.19, 26.78], [2.17, 2.24, 26.84], [-0.01, 4.61, 7.5], [2.3, 6.9, 7.35], [-2.3, 2.3, 10.48], [-0.0, 4.6, 10.58], [0.0, 4.6, 13.87], [2.3, 6.9, 13.87], [2.3, 6.9, 17.12], [0.0, 4.6, 17.12], [0.0, 4.6, 20.38], [2.3, 6.9, 20.38], [-2.22, 2.32, 23.64], [0.03, 4.66, 23.65], [0.04, 4.61, 26.78], [-2.15, 2.35, 26.84], [-2.27, 4.59, 40.44], [1.41, 1.83, 40.65], [1.41, 1.83, 38.41], [-2.27, 4.59, 38.43], [-2.27, 4.59, 36.31], [1.41, 1.83, 36.28], [1.41, 1.83, 34.11], [-2.27, 4.59, 34.19], [-2.27, 4.59, 32.05], [1.41, 1.83, 32.0], [1.42, 1.84, 29.94], [-2.27, 4.59, 29.86], [0.49, 3.67, 40.44], [-0.43, 5.51, 40.65], [-0.43, 5.51, 38.41], [0.49, 3.67, 38.43], [0.49, 3.67, 36.31], [-0.43, 5.51, 36.28], [-0.44, 5.51, 34.12], [0.49, 3.67, 34.18], [0.48, 3.66, 32.04], [-0.43, 5.51, 32.01], [-0.44, 5.51, 30.01], [0.49, 3.67, 29.84], [1.41, 6.43, 40.44], [0.49, 8.27, 40.65], [0.49, 8.27, 38.41], [1.41, 6.43, 38.43], [1.41, 6.43, 36.31], [0.49, 8.27, 36.28], [0.49, 8.27, 34.12], [1.41, 6.43, 34.19], [1.41, 6.44, 32.06], [0.49, 8.27, 32.01], [0.49, 8.27, 30.01], [1.4, 6.42, 29.91], [-0.43, 0.91, 40.44], [-1.35, 2.75, 40.65], [-1.35, 2.75, 38.41], [-0.43, 0.91, 38.43], [-0.43, 0.91, 36.31], [-1.35, 2.75, 36.28], [-1.35, 2.75, 34.11], [-0.43, 0.91, 34.18], [-0.43, 0.92, 32.04], [-1.35, 2.75, 32.0], [-1.36, 2.74, 29.94], [-0.43, 0.91, 29.84], [-1.35, 7.35, 40.44], [2.33, 4.59, 40.65], [2.33, 4.59, 38.41], [-1.35, 7.35, 38.43], [-1.35, 7.35, 36.31], [2.33, 4.59, 36.28], [2.33, 4.59, 34.11], [-1.35, 7.35, 34.19], [-1.35, 7.35, 32.06], [2.33, 4.59, 32.01], [2.33, 4.59, 30.01], [-1.34, 7.36, 29.91]], "largest_force_eV_per_A": 0.014}, "notes_on_the_results": {"warnings": ["Spin–orbit coupling may close or invert PbTe's gap, so its edges may be out by a few tenths of an eV.", "The Fermi level has reached r²SCAN's own conduction band, whose carriers hold it back, so the barriers are less sure. The edges are read just behind the relaxed atoms.", "The comparison with measurements had no search of the whole zone, and took every spin–orbit shift from r²SCAN, so it doesn't test how the edges of PbTe are found here."], "why_null": "Values of electron_barrier_eV, hole_barrier_eV and interface_dipole_eV that aren't known to be sound are left out."}, "run_times": ["structure search with the learned potential PET-MAD and D3 (88 atoms): 92 s on 16 vCPUs (AMD EPYC).", "r²SCAN+rVV10 potentials and edges of a bulk crystal in our DFT code (2 atoms): 8 s on 16 vCPUs (Intel Xeon).", "HSE06 band edges of a bulk crystal in our DFT code (2 atoms): 7 s on 16 vCPUs (AMD EPYC).", "r²SCAN+rVV10 relaxation of a slab in our DFT code, 3 runs (28 to 88 atoms): 28 to 251 s each on 16 vCPUs (AMD EPYC).", "r²SCAN+rVV10 single point of a slab in our DFT code, 3 runs (28 to 88 atoms): 33 to 236 s each on 16 vCPUs (AMD EPYC, Intel Xeon).", "HSE06 band edges of PbTe, at listed points and over the zone, in our DFT code (2 atoms): 8 s on 16 vCPUs (AMD EPYC).", "HSE06 band edges of PbTe over the zone, without and with spin–orbit coupling, each started from r²SCAN, in our DFT code (2 atoms): 23 s on 16 vCPUs (Intel Xeon)."]}